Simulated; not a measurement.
{"material": "C2/c Nb₂O₅(111) on P2/c ScTaO₄(010)", "family": "junctions of semiconductors and insulators", "design": {"substrate": "ScTaO4", "film": "Nb2O5", "fit": 1}, "method": "One abrupt interface between two stoichiometric slabs in vacuum, at 0 K, with the film strained to the substrate. Indices are on the axes of each space group's standard setting. Each crystal was relaxed beforehand in r²SCAN+rVV10 in VASP. The learned potential PET-MAD ranked its faces and endings, and with D3 chose the arrangement, and but for magnetic metals and some other magnets set the film's thinning and inner displacements and each slab's far face, which DFT holds as they are. r²SCAN+rVV10 in our DFT code (PAW, 480 eV, dipole correction) relaxed up to 6 Å on each side of the interface, and the same atoms of each slab alone, for up to three pairs of endings. The values are those of the pair with the highest work of separation less the cost of its two cuts, which is the potential's less what the bare slabs gain in DFT. Band edges are those of the unstrained bulk crystals in HSE06, plus any spin–orbit shift from r²SCAN in VASP, lined up by the atoms' potentials in each slab's middle, and followed to the interface along any field there.", "check_against_measurements": {"summary": "The valence offsets were compared with published measurements on 103 pairs, whatever face was measured, and the conduction offsets on 40, many of them derived from measured gaps. They were 0.91 and 0.93 eV off (root mean square). Half of the valence offsets were within 0.38 eV, but 19 missed by over 1 eV, and the worst by 3.9 eV. Sorted afterwards, those with a face that is said to be made neutral by a partly filled plane, or with a warning of a field, did no better than predicting no change, and those with a gap of over 6 eV were about 1.2 eV off. The work and the dipole are unchecked. About a fifth of the library was added after this comparison: most of its magnets, ordered alloys and semimetals, every crystal of over 24 atoms, and those with Pr, Nd or a noble gas.", "properties": {"valence offset": {"bar": "missed, with a mean error in a change of 0.92 eV, against a bar of 0.35 and 1.76 for predicting no change", "least_change_taken_as_resolved": "0.95 eV"}, "conduction offset": {"bar": "missed, with a mean error in a change of 0.70 eV, against a bar of 0.35 and 1.42 for predicting no change", "least_change_taken_as_resolved": "0.95 eV"}}}, "known_limit": "Our DFT code often warns that a k-mesh, which is shifted off Γ, lacks the crystal's symmetry. For 107 bulk crystals with that warning, the HSE06 gaps were within 0.1 eV of VASP's. Its effect on the slabs is untested.", "warnings": ["Nothing tests how far the two crystals would react in time, or whether this interface could be grown. Other faces, endings or oxygen contents can give very different values."], "substrate": {"formula": "ScTaO4", "space_group": "P2/c", "lattice_lengths_A": [4.803, 5.675, 5.108], "face": "(010)", "cells_in_the_ending": 1, "outer_planes_before_relaxing": "O₂, Sc at 0.4 Å, Ta at 1.2 Å, O₂ at 1.6 Å", "on_the_relaxed_bare_face": "each element's outermost atom lies at a depth of 0.0 Å for O, 0.6 Å for Sc and 1.1 Å for Ta", "hse06_gap_eV": 5.79, "r2scan_rvv10_gap_without_spin_orbit_coupling_eV": 4.66, "spin_orbit_coupling_included": true, "bare_ionisation_energy_eV": 8.11, "bare_electron_affinity_eV": 2.32}, "film": {"formula": "Nb2O5", "space_group": "C2/c", "lattice_lengths_A": [12.77, 4.868, 5.545], "face": "(111)", "cells_in_the_ending": 1, "outer_planes_before_relaxing": "O₂, O₂ at 0.7 Å, Nb₂ at 0.9 Å, O₂ at 1.3 Å", "on_the_relaxed_bare_face": "each element's outermost atom lies at a depth of 0.0 Å for O and 0.8 Å for Nb", "note": "The lattice lengths are the unstrained crystal's, and the bare levels the strained film's.", "hse06_gap_eV": 4.11, "r2scan_rvv10_gap_without_spin_orbit_coupling_eV": 3.09, "spin_orbit_coupling_included": true, "bare_ionisation_energy_eV": 8.41, "bare_electron_affinity_eV": 4.3}, "fit": "1 cell of Nb₂O₅(111) on 2 of ScTaO₄(010), with [1-10] along [101], in 49.1 Å² and 180 atoms; the film is strained by +1.3% and −3.8% in the plane and +0.7% along its normal", "values": {"valence_offset_eV": 0.09, "conduction_offset_eV": -1.59, "work_of_separation_J_per_m2": 1.06, "shortest_distance_across_A": 2.08, "interface_dipole_eV": 0.39, "alignment": "between types I and II, as the two valence edges are nearly level"}, "standard_errors": {}, "definitions": {"valence_offset_eV": "The film's valence edge less the substrate's.", "conduction_offset_eV": "The film's conduction edge less the substrate's.", "work_of_separation_J_per_m2": "The energy to part the interface into two relaxed slabs, with the film still strained.", "shortest_distance_across_A": "The shortest distance between an atom of the substrate and one of the film.", "interface_dipole_eV": "How far joining raises the film's levels against the substrate's, from where a common vacuum level puts them."}, "search": ["the learned potential PET-MAD, with D3's dispersion, relaxed 32 placings, and has a work of separation of 1.05 J/m² for this one", "ScTaO₄ ends, before relaxing and in one cell of its face, in O₂, Sc at 0.4 Å, Ta at 1.2 Å, O₂ at 1.6 Å", "Nb₂O₅ ends, before relaxing and in one cell of its face, in O₂, O₂ at 0.7 Å, Nb₂ at 0.9 Å, O₂ at 1.3 Å"], "other_endings": [], "bonding": "shortest distance across 2.08 Å (O–Sc, the film's atom first); contacts within 1.17 times their covalent radii and 0.7 Å of both atoms' shortest: O–Sc 6.1 per nm² at 2.08–2.29 Å, Nb–O 4.1 per nm² at 2.09–2.20 Å", "structure": {"cell_A": [[-4.673, 5.107, 0.0], [-4.933, -5.107, 0.0], [0.0, 0.0, 56.0]], "symbols": "O O Sc Ta O O O O Ta Sc O O O O Sc Ta O O O O Ta Sc O O O O Sc Ta O O O O Ta Sc O O O O Sc Ta O O O O Ta Sc O O O O Sc Ta O O O O Ta Sc O O O O Sc Ta O O O O Ta Sc O O O O Sc Ta O O O O Ta Sc O O O O Sc Ta O O O O Ta Sc O O O O O O Nb Nb O O Nb Nb O O O O O O O O Nb Nb O O Nb Nb O O O O O O O O Nb Nb O O Nb Nb O O O O O O O O Nb Nb O O Nb Nb O O O O O O O O Nb Nb O O Nb Nb O O O O O O O O Nb Nb O O Nb Nb O O O O", "substrate_atoms": 96, "positions_from_the_learned_potential_A": [[-3.51, 2.29, 6.96], [-1.24, 0.28, 6.96], [-4.84, -1.27, 7.57], [-2.38, 1.28, 8.05], [-8.3, -0.26, 8.58], [-6.19, -2.28, 8.58], [-1.33, 0.29, 9.73], [-3.41, 2.27, 9.73], [-7.24, -1.28, 10.19], [-4.9, -3.83, 10.95], [-5.99, -2.08, 11.35], [-8.48, -0.47, 11.35], [-3.62, 2.07, 12.62], [-1.12, 0.48, 12.62], [-4.84, -1.28, 12.98], [-2.37, 1.28, 13.8], [-8.26, -0.33, 14.21], [-6.21, -2.23, 14.21], [-1.35, 0.33, 15.41], [-3.39, 2.23, 15.41], [-7.24, -1.28, 15.82], [-4.9, -3.83, 16.64], [-5.99, -2.07, 17.0], [-8.48, -0.48, 17.0], [-3.62, 2.07, 18.3], [-1.12, 0.48, 18.3], [-4.84, -1.28, 18.65], [-2.37, 1.28, 19.48], [-8.26, -0.33, 19.89], [-6.21, -2.23, 19.89], [-1.35, 0.33, 21.08], [-3.39, 2.23, 21.08], [-7.24, -1.28, 21.49], [-4.9, -3.83, 22.32], [-5.99, -2.07, 22.67], [-8.48, -0.48, 22.67], [-3.63, 2.09, 23.96], [-1.12, 0.49, 23.96], [-4.82, -1.29, 24.3], [-2.37, 1.29, 25.14], [-8.25, -0.32, 25.62], [-6.16, -2.23, 25.53], [-1.42, 0.33, 26.73], [-3.37, 2.3, 26.71], [-7.06, -1.28, 27.18], [-4.88, -4.15, 27.9], [-6.02, -2.35, 28.41], [-8.21, -0.5, 28.36], [-3.64, -2.82, 6.96], [-6.05, 0.28, 6.96], [-4.71, 3.84, 7.57], [-7.18, 1.28, 8.05], [-3.49, -0.26, 8.58], [-6.06, 2.83, 8.58], [-6.14, 0.29, 9.73], [-3.54, -2.84, 9.73], [-2.43, -1.28, 10.19], [-4.77, 1.28, 10.95], [-5.86, 3.02, 11.35], [-3.68, -0.47, 11.35], [-3.75, -3.04, 12.62], [-5.93, 0.48, 12.62], [-4.71, 3.83, 12.98], [-7.17, 1.28, 13.8], [-3.46, -0.33, 14.21], [-6.08, 2.88, 14.21], [-6.15, 0.33, 15.41], [-3.52, -2.88, 15.41], [-2.43, -1.28, 15.82], [-4.77, 1.28, 16.64], [-5.86, 3.04, 17.0], [-3.68, -0.48, 17.0], [-3.75, -3.04, 18.3], [-5.93, 0.48, 18.3], [-4.71, 3.83, 18.65], [-7.17, 1.28, 19.48], [-3.46, -0.33, 19.89], [-6.08, 2.88, 19.89], [-6.15, 0.33, 21.08], [-3.52, -2.88, 21.08], [-2.43, -1.28, 21.49], [-4.77, 1.28, 22.32], [-5.86, 3.04, 22.67], [-3.68, -0.48, 22.67], [-3.75, -3.06, 23.98], [-5.93, 0.47, 23.97], [-4.7, 3.84, 24.37], [-7.16, 1.27, 25.16], [-3.48, -0.31, 25.5], [-6.16, 2.91, 25.5], [-6.07, 0.39, 26.79], [-3.57, -2.94, 26.82], [-2.6, -1.27, 27.15], [-4.72, 1.55, 28.01], [-5.9, 3.15, 28.14], [-3.89, -0.44, 28.26], [-5.56, 2.45, 49.04], [-3.3, -0.76, 48.86], [-0.65, 0.2, 48.43], [-2.92, 2.23, 48.26], [-4.29, 3.71, 48.2], [-6.5, 1.21, 47.96], [-7.61, -0.15, 48.58], [-5.3, -2.23, 47.63], [-1.52, 1.51, 47.3], [-3.82, -1.01, 47.25], [-5.14, 0.45, 47.03], [-2.85, -2.85, 46.84], [-4.71, 3.49, 46.5], [-2.31, -0.14, 46.27], [-4.96, -4.21, 45.69], [-2.21, 2.41, 45.54], [-4.48, -1.55, 45.03], [-6.92, 0.25, 44.81], [-3.52, -3.37, 44.71], [-1.0, -0.66, 44.71], [-6.63, 2.92, 44.43], [-4.31, 1.14, 44.24], [-5.37, -0.31, 43.88], [-2.86, 2.38, 43.85], [-4.09, 3.84, 43.84], [-1.86, 0.48, 43.48], [-4.13, -3.48, 43.04], [-6.27, -1.94, 42.89], [-4.0, -0.89, 42.33], [-6.14, 0.65, 42.19], [-3.47, 1.8, 41.74], [-5.91, 3.59, 41.46], [-2.5, -0.06, 41.4], [-4.89, -2.53, 41.35], [-5.95, -3.95, 40.98], [-8.23, -0.64, 40.92], [-4.35, 3.04, 40.55], [-6.73, 0.57, 40.49], [-3.33, -3.08, 40.44], [-5.77, -1.29, 40.15], [-3.11, -0.14, 39.71], [-5.25, 1.4, 39.56], [-2.98, 2.44, 39.0], [-5.12, 3.99, 38.86], [-7.39, 0.03, 38.41], [-5.15, -3.29, 38.13], [-6.42, -1.83, 38.07], [-3.87, 0.81, 38.02], [-4.93, -0.61, 37.65], [-2.54, -2.41, 37.59], [-8.27, 1.27, 37.22], [-5.72, 3.9, 37.16], [-2.31, 0.26, 37.11], [-4.76, 2.05, 36.82], [-7.02, -1.91, 36.38], [-9.16, -0.37, 36.23], [-6.89, 0.68, 35.67], [-4.36, -2.88, 35.53], [-1.7, -1.74, 35.08], [-4.11, 0.03, 34.79], [-5.34, 1.47, 34.8], [-7.82, -0.93, 34.69], [-3.9, 2.71, 34.32], [-1.51, 0.92, 34.28], [-2.52, -0.52, 33.86], [-4.98, -2.89, 33.84], [-6.25, -1.44, 33.79], [-8.7, 0.27, 33.41], [-5.92, 1.36, 33.06], [-3.46, -2.17, 32.95], [-1.12, -1.14, 32.31], [-3.36, 0.37, 32.13], [-5.77, -3.42, 31.94], [-3.22, 3.47, 31.14], [-9.28, -0.16, 31.39], [-6.52, 2.24, 31.41], [-7.85, 1.01, 31.06], [-5.53, -1.07, 30.62], [-6.57, -2.64, 30.43], [-3.89, -0.1, 30.47], [-5.37, 1.49, 30.17], [-2.75, -1.57, 30.32], [-0.56, 0.58, 29.84], [-3.05, 1.46, 29.54]], "relaxed_positions_A": [[-3.51, 2.29, 6.96], [-1.24, 0.28, 6.96], [-4.84, -1.27, 7.57], [-2.38, 1.28, 8.05], [-8.3, -0.26, 8.58], [-6.19, -2.28, 8.58], [-1.33, 0.29, 9.73], [-3.41, 2.27, 9.73], [-7.24, -1.28, 10.19], [-4.9, -3.83, 10.95], [-5.99, -2.08, 11.35], [-8.48, -0.47, 11.35], [-3.62, 2.07, 12.62], [-1.12, 0.48, 12.62], [-4.84, -1.28, 12.98], [-2.37, 1.28, 13.8], [-8.26, -0.33, 14.21], [-6.21, -2.23, 14.21], [-1.35, 0.33, 15.41], [-3.39, 2.23, 15.41], [-7.24, -1.28, 15.82], [-4.9, -3.83, 16.64], [-5.99, -2.07, 17.0], [-8.48, -0.48, 17.0], [-3.62, 2.07, 18.3], [-1.12, 0.48, 18.3], [-4.84, -1.28, 18.65], [-2.37, 1.28, 19.48], [-8.26, -0.33, 19.89], [-6.21, -2.23, 19.89], [-1.35, 0.33, 21.08], [-3.39, 2.23, 21.08], [-7.24, -1.28, 21.49], [-4.9, -3.83, 22.32], [-5.99, -2.07, 22.67], [-8.48, -0.48, 22.67], [-3.63, 2.09, 23.97], [-1.12, 0.48, 23.97], [-4.83, -1.28, 24.29], [-2.37, 1.29, 25.14], [-8.25, -0.32, 25.64], [-6.16, -2.23, 25.54], [-1.42, 0.34, 26.74], [-3.37, 2.3, 26.72], [-7.06, -1.28, 27.18], [-4.87, -4.17, 27.89], [-6.02, -2.36, 28.43], [-8.19, -0.51, 28.39], [-3.64, -2.82, 6.96], [-6.05, 0.28, 6.96], [-4.71, 3.84, 7.57], [-7.18, 1.28, 8.05], [-3.49, -0.26, 8.58], [-6.06, 2.83, 8.58], [-6.14, 0.29, 9.73], [-3.54, -2.84, 9.73], [-2.43, -1.28, 10.19], [-4.77, 1.28, 10.95], [-5.86, 3.02, 11.35], [-3.68, -0.47, 11.35], [-3.75, -3.04, 12.62], [-5.93, 0.48, 12.62], [-4.71, 3.83, 12.98], [-7.17, 1.28, 13.8], [-3.46, -0.33, 14.21], [-6.08, 2.88, 14.21], [-6.15, 0.33, 15.41], [-3.52, -2.88, 15.41], [-2.43, -1.28, 15.82], [-4.77, 1.28, 16.64], [-5.86, 3.04, 17.0], [-3.68, -0.48, 17.0], [-3.75, -3.04, 18.3], [-5.93, 0.48, 18.3], [-4.71, 3.83, 18.65], [-7.17, 1.28, 19.48], [-3.46, -0.33, 19.89], [-6.08, 2.88, 19.89], [-6.15, 0.33, 21.08], [-3.52, -2.88, 21.08], [-2.43, -1.28, 21.49], [-4.77, 1.28, 22.32], [-5.86, 3.04, 22.67], [-3.68, -0.48, 22.67], [-3.75, -3.06, 23.99], [-5.93, 0.47, 23.97], [-4.71, 3.84, 24.36], [-7.16, 1.27, 25.16], [-3.48, -0.31, 25.51], [-6.16, 2.91, 25.51], [-6.07, 0.38, 26.8], [-3.56, -2.94, 26.83], [-2.6, -1.27, 27.15], [-4.74, 1.56, 27.99], [-5.89, 3.18, 28.16], [-3.88, -0.44, 28.28], [-5.56, 2.44, 49.03], [-3.3, -0.77, 48.85], [-0.65, 0.19, 48.42], [-2.92, 2.22, 48.25], [-4.29, 3.7, 48.19], [-6.49, 1.2, 47.96], [-7.6, -0.16, 48.57], [-5.29, -2.24, 47.63], [-1.52, 1.5, 47.29], [-3.81, -1.02, 47.24], [-5.13, 0.44, 47.02], [-2.85, -2.86, 46.83], [-4.7, 3.48, 46.5], [-2.31, -0.15, 46.26], [-4.95, -4.22, 45.68], [-2.21, 2.4, 45.53], [-4.47, -1.56, 45.03], [-6.92, 0.24, 44.8], [-3.51, -3.38, 44.7], [-0.99, -0.67, 44.7], [-6.63, 2.91, 44.42], [-4.3, 1.13, 44.23], [-5.37, -0.32, 43.88], [-2.85, 2.37, 43.84], [-4.09, 3.83, 43.83], [-1.85, 0.47, 43.47], [-4.12, -3.49, 43.03], [-6.26, -1.95, 42.89], [-3.99, -0.9, 42.32], [-6.13, 0.64, 42.18], [-3.47, 1.79, 41.74], [-5.91, 3.58, 41.45], [-2.5, -0.07, 41.4], [-4.88, -2.54, 41.34], [-5.94, -3.96, 40.97], [-8.23, -0.65, 40.91], [-4.35, 3.03, 40.54], [-6.73, 0.56, 40.48], [-3.33, -3.09, 40.43], [-5.77, -1.3, 40.14], [-3.1, -0.15, 39.7], [-5.24, 1.39, 39.56], [-2.97, 2.44, 38.99], [-5.11, 3.98, 38.85], [-7.38, 0.02, 38.41], [-5.15, -3.3, 38.12], [-6.41, -1.83, 38.07], [-3.86, 0.8, 38.01], [-4.92, -0.62, 37.64], [-2.53, -2.42, 37.58], [-8.26, 1.26, 37.21], [-5.71, 3.9, 37.15], [-2.31, 0.25, 37.1], [-4.75, 2.04, 36.81], [-7.02, -1.92, 36.37], [-9.16, -0.38, 36.23], [-6.89, 0.67, 35.66], [-4.36, -2.89, 35.52], [-1.69, -1.75, 35.08], [-4.1, 0.02, 34.79], [-5.34, 1.47, 34.79], [-7.82, -0.92, 34.67], [-3.88, 2.7, 34.31], [-1.51, 0.91, 34.28], [-2.52, -0.52, 33.84], [-4.98, -2.89, 33.83], [-6.24, -1.42, 33.78], [-8.7, 0.27, 33.41], [-5.91, 1.35, 33.06], [-3.45, -2.18, 32.94], [-1.11, -1.14, 32.32], [-3.34, 0.36, 32.13], [-5.74, -3.43, 31.93], [-3.21, 3.46, 31.16], [-9.28, -0.17, 31.38], [-6.53, 2.24, 31.39], [-7.85, 1.0, 31.05], [-5.54, -1.07, 30.63], [-6.58, -2.65, 30.42], [-3.9, -0.1, 30.45], [-5.38, 1.49, 30.16], [-2.74, -1.57, 30.32], [-0.57, 0.56, 29.84], [-3.06, 1.47, 29.54]], "largest_force_eV_per_A": 0.058}, "run_times": ["structure search with the learned potential PET-MAD and D3 (180 atoms): 473 s on 16 vCPUs (AMD EPYC).", "r²SCAN+rVV10 potentials and edges of a bulk crystal in our DFT code, 2 runs (12 to 14 atoms): 5 to 8 s each on 16 vCPUs (AMD EPYC, Intel Xeon).", "HSE06 band edges of a bulk crystal in our DFT code, 2 runs (12 to 14 atoms): 11 to 19 s each on 16 vCPUs (AMD EPYC, Intel Xeon).", "r²SCAN+rVV10 relaxation of a slab in our DFT code, 3 runs (84 to 180 atoms): 35 to 204 s each on 16 vCPUs (AMD EPYC).", "r²SCAN+rVV10 single point of a slab in our DFT code, 3 runs (84 to 180 atoms): 29 to 213 s each on 16 vCPUs (AMD EPYC, Intel Xeon)."]}